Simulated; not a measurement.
{"series": "A film of polar (Pca2₁) Hf₀.₅Zr₀.₅O₂ (001), 8 cation planes thick, at the polar bulk's lattice, between two like electrodes, polarised upwards, with one O vacancy between cation planes 5 and 6, on a site that is fourfold in the bulk", "what_changes": "both electrodes", "about": "These values are gathered from the members' own records, and the series may have further members that aren't given here. A pair of members is compared in the methods that have both. The methods disagree on it if two put it in opposite orders, each by more than any stated margin, and it's otherwise too close to tell if one is within that margin. Signs are counted likewise. A percentage is null where the mean size is within the margin. Agreement between methods doesn't show that they're right.", "quantities": [{"quantity": "the energy to make the defect, in eV, against half of O₂", "methods_and_checks": ["Each is a shorted, periodic stack at 0 K, relaxed in r²SCAN+rVV10 in VASP from one domain, with interfaces that the learned potential PET-MAD proposed. The other methods are single points on that structure. The electrodes are strained onto the film, by amounts and in cells that can differ between members. An alloy is one ordered arrangement. A stack with an electrode of pure Fe, Co or Ni has collinear spin, and any other has no spin, even if it's magnetic. A defect can trade electrons with the electrodes, and a charged one is then a sheet of charge, which can cost more than a dilute one would. These energies have no measured values to be checked against. Faces of nearly the same energy can have very different barriers, and the search can miss a lower one. Between HfO₂, Hf₀.₅Zr₀.₅O₂ and ZrO₂ on one electrode, beyond the usual shift between those films, 30% of the barriers differed by over 0.25 eV (14% of their mean), and the worst by 2.5 eV, which can reverse the change on switching. So such a difference may come from the face that was found, and not from the film or electrode."], "members": [{"member": "Mo(110)", "note": "There is one in 79 Å², and the emptied site is 11.3 Å above the bottom cation plane. Its cell has 79 Å², with an electrode strained by up to 3%.", "r²SCAN+rVV10": 6.49, "PBEsol": 5.99, "LDA": 6.44, "RPBE": 5.5}, {"member": "Ti-ended TiN(111)", "note": "There is one in 79 Å², and the emptied site is 11.4 Å above the bottom cation plane. Its cell has 79 Å², with an electrode strained by up to 1%.", "r²SCAN+rVV10": 6.46, "PBEsol": 6.01, "LDA": 6.51, "RPBE": 5.41}], "agreement": {"margin": 0.05, "all methods": {"on_each_member's_sign": {"agree": 2, "disagree": 0}, "on_each_pair's_order": {"agree": 0, "disagree": 1}}, "PBEsol against r²SCAN+rVV10": {"on_each_member's_sign": {"agree": 2, "disagree": 0}, "on_each_pair's_order": {"agree": 0, "disagree": 0, "too_close_to_tell": 1}, "mean_difference": -0.475, "mean_absolute_difference_as_percent_of_the_mean_size": 7.3, "mean_absolute_difference_in_changes_between_members_as_percent_of_their_mean_size": null}, "LDA against r²SCAN+rVV10": {"on_each_member's_sign": {"agree": 2, "disagree": 0}, "on_each_pair's_order": {"agree": 0, "disagree": 0, "too_close_to_tell": 1}, "mean_difference": 0.0, "mean_absolute_difference_as_percent_of_the_mean_size": 0.8, "mean_absolute_difference_in_changes_between_members_as_percent_of_their_mean_size": null}, "RPBE against r²SCAN+rVV10": {"on_each_member's_sign": {"agree": 2, "disagree": 0}, "on_each_pair's_order": {"agree": 0, "disagree": 0, "too_close_to_tell": 1}, "mean_difference": -1.02, "mean_absolute_difference_as_percent_of_the_mean_size": 15.8, "mean_absolute_difference_in_changes_between_members_as_percent_of_their_mean_size": null}}}]}